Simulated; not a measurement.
{"property": "local vibrational modes of a defect", "host": "silicon", "formula": "Si", "defect": "N on a site of Si paired with an interstitial H", "symbol": "N_Si–H_i", "charge": "0", "space_group_of_the_host": "Fd-3m", "series": ["Local modes of an interstitial H paired with another defect, in silicon", "Local modes of N_Si–H_i in silicon, by charge", "Local modes of N_Si–H_i(0) across hosts"], "method": "Every value is calculated by DFT, and not measured, in the plane-wave PAW program VASP 6.6.1, and is in the meta-GGA r²SCAN unless it's under another method's name. The cell has 216 sites, on the lattice of r²SCAN in our DFT code, with one mean-value k-point, a cutoff of 500 eV and the PAW files H_GW, N_GW_new and Si. Each run began with a rough one in PBEsol. The form and spin that it starts from were the lowest at this charge in HSE06, in a search of many sites, shapes and spins in our DFT code, on an earlier build, in which this charge is stable for some Fermi levels. That leaves out states whose carrier spreads into the host's bands. Such a search misses a lower form in about 4% of cases. r²SCAN relaxed that start, and moved each light atom (H#2 and N#1) by ±0.02 Å along three axes. The other force constants began as the perfect supercell's in r²SCAN, with guessed springs for new bonds. Those that a local mode needs were then calculated, by further moves along it, until at least 95% of it lay along calculated moves. That analysis is by our own code. To compare methods, r²SCAN, the screened hybrid HSE06 and the GGAs PBEsol and RPBE were each set to relax the defect in a cell of 64 sites with one k-point, and to move it there along the highest of those modes, up to three (only the highest of a degenerate set), allowing for a small change in their shape. All keep that one lattice. Each method's own would change its values. A stretch's anharmonic levels solve Schrödinger's equation on r²SCAN's curve along that mode alone. That leaves out its coupling to bends, rotation and the neighbours' own motion, which matters most for H between two atoms or in a strong hydrogen bond. There is no dispersion term, spin–orbit coupling, temperature or zero-point expansion of the lattice.", "lab_check": "For modes of H, r²SCAN passed a check against 43 measured lines, mostly stretches, in Si, Ge, III–V and II–VI compounds and oxides. Taking the anharmonic fundamental where one is given, it was 3.3% off on average and 12% at worst, and its changes between defects in one host were 15% off, with the right sign in all 61 that were over 3%. Ten of those stretches have only a harmonic value, which was 5% too high on average. With the same anharmonic shifts, HSE06 was about 4% off (mostly too high), PBEsol 6% (mostly too low) and RPBE 3%. For modes of heavier atoms, r²SCAN passed a check against 45 measured lines in semiconductors, with none in an oxide. It found no mode for one. Its harmonic values of the rest were 2.0% off on average and 9% at worst, and its changes between defects in one host were 8% off, with the right sign in 269 of the 270 that were over 3%. HSE06 was about 2% off, and PBEsol and RPBE 3 to 4% too low. Over both H and heavier atoms, 45 isotope shifts were 4.6% off. Most of the measured lines were read in abstracts, reviews and tables, and no mode in a gap of the host's bands was among them.", "known_error": "In four defects in silicon, a 2×2×2 k-mesh changed the local modes in this cell by at most 1.3%. But it changed the two of H beside Pt by 6% and 25%, and H beside Ag didn't converge on it, so a defect with a deep level and a soft bond can be much further off. Harder PAW files at 950 eV changed 115 defects' modes by 0.5% on average and 7% at most. Moving every atom changed three defects' by at most 0.2%. A mode near a band's edge can count as local in one cell and not in another, and one can be missed if it's weakly localised, above all in a gap, or if it lies mostly on a displaced neighbour. Under 1,000 cm⁻¹ HSE06's values, which come from its forces, are now and then rough. ", "definitions": "A local mode here lies outside the perfect crystal's phonon bands (over 1% above their top, or in a gap and 2.5% clear of them), and has at least 30% of its kinetic energy on the light atoms and their neighbours. The defect's other atoms may have modes of their own, which are given apart, and only where they were calculated and lie over 2% above the bands. The point group is that of the atoms within about 3 Å of the defect, to 0.05 Å. Modes that it makes degenerate are given as one, at their mean, since the cell's shape and its k-points can split them, and can lower the point group too. Wavenumbers are harmonic unless they're called anharmonic, and are for each element's commonest isotope. Whether a mode shows in infrared absorption or Raman scattering isn't calculated. A light atom's force constants and own wavenumbers are with every other atom held, along its three principal axes, and aren't lines of a spectrum. Its quartiles are those of the wavenumbers among which its kinetic energy along that axis is shared once all atoms move. Inside the host's bands these are rough, since they rest mostly on the perfect crystal's force constants, and are no sharp lines. A small v is a vacancy.", "structure_in_r²SCAN": {"shape": "One N lies 0.80 Å from a 4-fold site of Si, with 3 Si at 1.84 Å and 1 H at 2.01 Å. One H lies between the sites, with 1 Si at 1.47 Å. Those two atoms are 2.01 Å apart.", "point_group": "C3v", "atoms_Å": {"N#1": "0.000 0.000 0.000", "H#2": "1.153 -1.177 -1.146", "Si#3": "2.006 -2.015 -2.002", "Si#4": "1.439 0.803 0.807", "Si#5": "-0.806 0.803 -1.440", "Si#6": "-0.804 -1.445 0.806", "Si#7": "3.259 -0.506 -3.256"}, "largest_force_left_eV/Å": 0.006}, "electrons_in_r²SCAN": {"net_spin_μB": 0, "least_gap_within_one_spin_at_the_k_point_eV": 1.08, "energies_of_other_net_spins_above_it_unrelaxed_with_64_sites_and_one_k_point_eV": {"2 μB": 1.2}}, "top_of_the_host's_phonon_bands_in_r²SCAN": "519 cm⁻¹, from the force constants of a perfect cell of 216 sites.", "local_modes": [{"r²SCAN_wavenumber_cm⁻¹": 2262, "degeneracy": 1, "lies": "336% above the host's phonon bands", "motion": "It mainly stretches Si#3–H#2.", "shares_of_its_kinetic_energy": {"H#2": 0.97, "Si#3": 0.03}, "moves_for_a_longest_of_1": {"H#2": "-0.58 0.57 0.58"}, "changes_of_bonds_with_those_moves": {"H#2–Si#3": 1.03, "N#1–H#2": -1.0}, "direction_of_H#2's_move": "0° from a ⟨111⟩ direction", "isotopes_in_r²SCAN": [{"change": "D in place of H at H#2", "wavenumber_cm⁻¹": 1624, "shift_cm⁻¹": -638.3, "ratio_of_H's_to_D's": 1.393}, {"change": "³⁰Si in place of ²⁸Si at Si#3", "wavenumber_cm⁻¹": 2260, "shift_cm⁻¹": -2.2}], "anharmonic_in_r²SCAN": {"fundamental_cm⁻¹": 2164, "change_from_the_harmonic_%": -4.4, "first_overtone_cm⁻¹": 4217, "fundamental_with_D_cm⁻¹": 1574, "ratio_of_H's_to_D's": 1.375, "change_in_Si#3–H#2_in_Å_and_energy_in_eV": ["-0.315 1.530", "-0.158 0.294", "0.000 0.000", "0.158 0.177", "0.315 0.550", "0.473 0.943"]}, "by_method_with_64_sites_and_one_k_point_cm⁻¹": {"r²SCAN": 2242, "HSE06": 2259, "PBEsol": 2077, "RPBE": 2185}, "methods'_range_as_%_of_their_mean": 8.3}, {"r²SCAN_wavenumber_cm⁻¹": 672, "degeneracy": 2, "split_in_this_cell_into_cm⁻¹": [676, 667], "lies": "29% above the host's phonon bands", "shares_of_its_kinetic_energy": {"N#1": 0.77, "Si#4": 0.07, "Si#5": 0.07, "Si#6": 0.06}, "isotopes_in_r²SCAN": [{"change": "¹⁵N in place of ¹⁴N at N#1", "wavenumber_cm⁻¹": 654, "shift_cm⁻¹": -17.4}], "by_method_with_64_sites_and_one_k_point_cm⁻¹": {"r²SCAN": 677, "HSE06": 694, "PBEsol": 680, "RPBE": 666}, "methods'_range_as_%_of_their_mean": 4.1}, {"r²SCAN_wavenumber_cm⁻¹": 607, "degeneracy": 2, "split_in_this_cell_into_cm⁻¹": [607, 607], "lies": "17% above the host's phonon bands", "motion": "H#2 moves across its bond to Si#3: a bend, or wag.", "shares_of_its_kinetic_energy": {"H#2": 0.76, "Si#3": 0.09, "Si#7": 0.03}, "isotopes_in_r²SCAN": [{"change": "D in place of H at H#2", "no_value": "It then mixes with other modes, or no longer counts as local."}], "by_method_with_64_sites_and_one_k_point_cm⁻¹": {"r²SCAN": 621, "HSE06": 614, "PBEsol": 576, "RPBE": 595}, "methods'_range_as_%_of_their_mean": 7.5}], "light_atoms_in_r²SCAN": [{"atom": "H#2", "neighbours_Å": {"Si#3": 1.47}, "principal_axes": [{"axis": "-0.58 0.57 0.58", "force_constant_eV/Å²": 18.4, "own_wavenumber_cm⁻¹": 2229, "quartiles_cm⁻¹": [2260, 2260, 2260]}, {"axis": "-0.44 -0.82 0.37", "force_constant_eV/Å²": 1.21, "own_wavenumber_cm⁻¹": 572, "quartiles_cm⁻¹": [610, 610, 610]}, {"axis": "0.69 -0.04 0.73", "force_constant_eV/Å²": 1.21, "own_wavenumber_cm⁻¹": 571, "quartiles_cm⁻¹": [610, 610, 610]}], "harmonic_zero_point_energy_saved_by_D_meV": 60}, {"atom": "N#1", "neighbours_Å": {"Si#5": 1.835, "Si#4": 1.835, "Si#6": 1.84, "H#2": 2.007}, "principal_axes": [{"axis": "0.70 -0.02 0.72", "force_constant_eV/Å²": 19.3, "own_wavenumber_cm⁻¹": 612, "quartiles_cm⁻¹": [680, 680, 680]}, {"axis": "-0.42 -0.82 0.39", "force_constant_eV/Å²": 18.7, "own_wavenumber_cm⁻¹": 603, "quartiles_cm⁻¹": [670, 670, 670]}, {"axis": "-0.58 0.57 0.58", "force_constant_eV/Å²": 6.46, "own_wavenumber_cm⁻¹": 354, "quartiles_cm⁻¹": [310, 360, 400]}]}], "bonds_by_method_with_64_sites_and_one_k_point_Å": {"H#2–Si#3": {"r²SCAN": 1.473, "HSE06": 1.473, "PBEsol": 1.501, "RPBE": 1.482}, "mean from N#1 to Si#5, Si#4 and Si#6": {"r²SCAN": 1.844, "HSE06": 1.839, "PBEsol": 1.845, "RPBE": 1.854}}, "host_crystal": {"primitive_cell_Å": ["0.0000 2.7221 -2.7221", "-2.7221 -2.7221 0.0000", "0.0000 2.7221 2.7221"], "supercell_matrices": {"216 sites": [[-3, -6, -3], [-3, 0, 3], [-3, 0, -3]], "64 sites": [[-2, -4, -2], [-2, 0, 2], [-2, 0, -2]]}}, "run_times": ["r²SCAN relaxation, force constants and local modes, in VASP, in the main cell (217 atoms): 9,159 s on 32 vCPUs (AMD EPYC).", "r²SCAN relaxation and displacements, in VASP, in the small cell (65 atoms): 261 s on 16 vCPUs (AMD EPYC).", "HSE06 relaxation and displacements, in VASP, in the small cell (65 atoms): 754 s on 16 vCPUs (AMD EPYC).", "PBEsol relaxation and displacements, in VASP, in the small cell (65 atoms): 120 s on 16 vCPUs (Intel Xeon).", "RPBE relaxation and displacements, in VASP, in the small cell (65 atoms): 129 s on 16 vCPUs (AMD EPYC).", "r²SCAN single point at another spin, in VASP, in the small cell (65 atoms): 72 s on 16 vCPUs (AMD EPYC)."]}